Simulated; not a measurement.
{"formula": "CmH2Br", "space_group": "R-3m", "property": "orbital make-up of the electronic states", "method": {"name": "r²SCAN+rVV10, with Löwdin's projections of the states", "program": "our DFT code", "known_error": "In our tests on 61 crystals, our DFT code and VASP agreed within 0.05 eV on a centre and 1 point on a share nine times in ten, but another choice of orbitals often changes a share by 10 to 60% of itself, and typically moves a centre by 0.1 eV, or by 0.3 for an early metal's d and 0.7 for a metal's p."}, "notes": ["Our DFT code projects the states on free atoms' orbitals, made orthogonal by Löwdin's method, and our own script averages over energy, so counts and shares are approximate.", "A shell's centre is the mean energy of the middle 80% of its filled states, over all its element's atoms, and its marks are the means around their 10% and 90% points. Its count includes its share of the bonds, so a formally empty shell has one too.", "Energies are from the valence-band top, and states are counted down to −12 eV, or −17 for Cm 6d and Br 4p. A shell may have gaps between its marks, so its centre is a mean and needn't be a level. Weight in a distant band can pull a mark far out, and the centre too.", "In reality the 5f states of Cm are much changed by spin–orbit coupling and by correlation, which are left out, so their figures are only a rough guide.", "The shares of the highest filled and the lowest empty state are means over any states that are degenerate with them. Those within 0.3 eV can differ, since a flatter band nearby can outweigh that state.", "The rest of the states lies in shells that aren't named, such as most elements' outer s, or in no orbital, as between the atoms. Most metals' empty p shells aren't projected on, so their neighbours' counts and shares take in part of that weight.", "The d shell of Cm is wide enough to take in part of the neighbours' states, so its weight in the filled states can be too high.", "These states are calculated without spin–orbit coupling, which would split Br 4p.", "The remaining notes are on the crystal's structure and ground state.", "Nearly all the compounds of Cm from which the hull is built are copies of like elements' compounds, so a missing competing phase is likelier than usual.", "The gap in r²SCAN+rVV10 is typically 20 to 30% too narrow, by our tests.", "r²SCAN+rVV10 can choose the wrong magnetic order, or give one to a crystal that really has none."], "structure": {"cell": {"a": 3.836, "c": 31.094}, "sites": [["Cm", "6c", 0, 0, 0.114], ["H", "6c", 0, 0, 0.187], ["H", "6c", 0, 0, 0.4542], ["Br", "6c", 0, 0, 0.2827]], "relaxed_in": "r²SCAN+rVV10", "starting_structure": "a guess, made by putting other elements into another crystal's structure, with its cell estimated from like compounds, by learned potentials and a fit to DFT's volumes"}, "values": {"filled_shells": {"Cm 6d": {"electrons_per_atom": 2.0, "centre_eV": null, "lower_mark_eV": null, "upper_mark_eV": -1.8}, "Cm 5f": {"electrons_per_atom": 7.1, "centre_eV": -2.74, "lower_mark_eV": -3.4, "upper_mark_eV": -2.1}, "H 1s": {"electrons_per_atom": 1.1, "centre_eV": -3.47, "lower_mark_eV": -5.6, "upper_mark_eV": -1.7}, "Br 4p": {"electrons_per_atom": 5.2, "centre_eV": -3.17, "lower_mark_eV": -4.5, "upper_mark_eV": -2.1}}, "shares_within_0.3_eV_of_the_valence_band_top_percent": {"H 1s": 50, "Cm 5f": 35, "Cm 6d": 9, "Br 4p": 3, "the rest": 3}, "shares_within_0.3_eV_of_the_conduction_band_bottom_percent": {"Cm 5f": 68, "Cm 6d": 25, "Br 4p": 3, "H 1s": 1, "the rest": 3}, "shares_of_the_highest_filled_state_percent": {"H 1s": 53, "Cm 5f": 39, "Cm 6d": 2, "Br 4p": 1, "the rest": 4}, "shares_of_the_lowest_empty_state_percent": {"Cm 5f": 56, "Cm 6d": 34, "Br 4p": 6, "H 1s": 1, "the rest": 3}}, "ground_state": {"method": "r²SCAN+rVV10", "program": "our DFT code", "energy_above_hull_meV_per_atom": 0, "magnetic_order": "antiferromagnetic"}, "notes_on_the_results": {"notes": ["Part of Cm 6d lies far down, among the s bands, which pull its lower mark down to −8.1 eV, and can pull its centre too, which comes out at −3.49 eV, so neither is given as a value."]}, "run_times": {"this_property": ["Our DFT code, r²SCAN+rVV10 single point with density of states (16 atoms, 196 k-points, 2,025-point k-mesh for the density of states, spin-polarised): 64 s on 16 vCPUs (Intel Xeon)."]}}